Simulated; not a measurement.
{"property": "segregation of a dopant, solute or vacancy to a planar fault", "host": "RuAl", "host_structure": "B2", "fault": "antiphase boundary on (1 1 0), with a shift of 1/2[1 -1 1]", "guest": "a vacancy of Al", "series": ["Guests on sites of Al at the antiphase boundary on (1 1 0), with a shift of 1/2[1 -1 1] in B2 RuAl"], "definition": "A segregation energy is that of the cell with the guest at a site, less that with it at the reference, 11.6 Å from the fault's middle. A negative one means that the fault binds the guest. As the clean fault relaxed, its two sides moved 0.6 Å sideways from the ideal structure's.", "method": "r²SCAN, with plane waves and PAW, in a fixed periodic cell of 132 sites, in which the faults lie 23 Å apart and the guest 8.4 Å from its images. The learned potential PET-MAD, which knows no charge, relaxed 15 starts, with the guest or its neighbours pushed off each site. r²SCAN relaxed every atom, from each ideal site, keeping each start's symmetry. The plane waves faded out smoothly about a cutoff of 450 eV, with Gaussian smearing of 0.2 eV, and energies are taken to zero width. It was relaxed on 3×3×1 k-points, and its energy is on 9×8×2. The DFT code's search for lower electronic states ran on each final structure, on the coarser mesh, and included magnetic ones. PBEsol and RPBE repeated the main sites as single points on r²SCAN's structures, at 360 and 360 eV. The structures were scaled by 0.998 for PBEsol and 1.013 for RPBE, which brings the pure host to that functional's own volume. There is no spin–orbit coupling, and no vibration or temperature. Neighbours are listed out to 3.15 Å, or to 1.22 times the nearest one's distance if that is more.", "known_errors": "These segregation energies haven't been checked against measurements. Wider or longer cells, or denser k-meshes, moved the energies of ten substitutional solutes in nonmagnetic elemental metals by 0.005 eV (5%) on average, and at most by 0.02. Larger cells weren't tried in compounds. A search with three times the starts and no symmetry changed one of 13 cases drawn at random, none of them an interstitial, by over 0.01 eV. That was Ni in TiN, by 0.06, which can leave its site in several directions. A metal's expansion is an estimate, corrected by the finer mesh's stress and a guessed stiffness, and can differ by 0.05 Å from its relaxed structure's.", "doubts": ["Some of these results are doubtful; see the notes after them."], "segregation_energy_on_the_site_nearest_the_fault's_middle_eV": {"r2SCAN": -0.862, "PBEsol": -0.997, "RPBE": -0.954}, "agreement": "The methods agree on the sign. They span 0.135, or 14% of their mean size.", "sites": [{"height_ang": -1.13, "segregation_energy_eV": {"r2SCAN": -0.862, "PBEsol": -0.997, "RPBE": -0.954}, "r2SCAN": {"without_the_guest": {"neighbours_ang": "2 Ru at 2.525, 2 Ru at 2.578, 2 Ru at 2.598, 1 Ru at 2.761, 2 Al at 2.876, 1 Al at 2.922, 1 Al at 2.974, 2 Al at 2.983"}, "neighbours_ang": "2 Ru at 2.424, 2 Ru at 2.533, 2 Ru at 2.558, 1 Ru at 2.769, 1 Al at 2.819, 1 Al at 2.824, 1 Al at 2.938, 2 Al at 2.984, 1 Al at 2.994", "segregation_on_the_coarser_mesh_eV": -0.849}}, {"height_ang": -3.19, "segregation_energy_eV": {"r2SCAN": 0.099, "PBEsol": -0.094, "RPBE": -0.107}, "r2SCAN": {"without_the_guest": {"neighbours_ang": "2 Ru at 2.574, 4 Ru at 2.583, 2 Ru at 2.670, 1 Al at 2.922, 1 Al at 2.965, 2 Al at 2.976, 2 Al at 2.983"}, "neighbours_ang": "2 Ru at 2.433, 3 Ru at 2.533, 1 Ru at 2.536, 1 Ru at 2.644, 1 Ru at 2.653, 1 Al at 2.905, 1 Al at 2.956, 2 Al at 3.010, 1 Al at 3.016, 1 Al at 3.038", "segregation_on_the_coarser_mesh_eV": 0.1}}, {"height_ang": -5.28, "segregation_energy_eV": {"r2SCAN": 0.091}, "r2SCAN": {"without_the_guest": {"neighbours_ang": "4 Ru at 2.583, 4 Ru at 2.588, 1 Al at 2.965, 2 Al at 2.979, 3 Al at 2.984"}, "neighbours_ang": "2 Ru at 2.436, 3 Ru at 2.467, 1 Ru at 2.471, 1 Ru at 2.514, 1 Ru at 2.525, 2 Al at 2.997, 1 Al at 3.044, 1 Al at 3.052, 1 Al at 3.060, 1 Al at 3.067", "segregation_on_the_coarser_mesh_eV": 0.075}}, {"height_ang": -9.5, "segregation_energy_eV": {"r2SCAN": -0.033}, "r2SCAN": {"without_the_guest": {"neighbours_ang": "8 Ru at 2.583, 4 Al at 2.983, 2 Al at 2.987"}, "neighbours_ang": "1 Ru at 2.417, 1 Ru at 2.435, 1 Ru at 2.440, 1 Ru at 2.447, 3 Ru at 2.457, 1 Ru at 2.464, 2 Al at 3.049, 3 Al at 3.060, 1 Al at 3.064", "segregation_on_the_coarser_mesh_eV": -0.052}}, {"height_ang": -11.61, "role": "the reference", "stands_at_eV": 0.0, "r2SCAN": {"without_the_guest": {"neighbours_ang": "8 Ru at 2.584, 6 Al at 2.982"}, "neighbours_ang": "2 Ru at 2.432, 2 Ru at 2.446, 4 Ru at 2.462, 2 Al at 3.046, 2 Al at 3.054, 2 Al at 3.061"}}], "relaxation_volume_at_the_reference_from_the_cell's_pressure_r2SCAN_ang3": -4.5, "clean_fault_r2SCAN": {"energy_mJ_per_m2": 610, "expansion_along_the_normal_ang": 0.17, "volume_for_each_site_ang3": 13.37}, "perfect_crystal_r2SCAN": {"space_group": "Pm-3m (221)", "unstrained_cell_to_which_the_indices_refer": {"a_ang": 2.983, "b_ang": 2.983, "c_ang": 2.983, "alpha": 90.0, "beta": 90.0, "gamma": 90.0}, "bulk_modulus_at_fixed_shape_and_sites_GPa": 220}, "structures_r2SCAN": {"about": "The atoms are those nearest the guest, in Å from it, with z along the fault's normal.", "cell_ang": [[0.0, 8.438, 0.0], [-8.95, 0.0, 0.0], [-1.492, 0.559, 23.374]], "at_a_height_of_-1.13_ang": ["Ru -1.430 -0.025 -1.957", "Ru 1.435 -0.024 -1.953", "Ru 1.435 -2.081 0.155", "Ru -1.433 -2.085 0.153", "Ru -1.461 2.095 0.121", "Ru 1.469 2.091 0.121", "Ru 0.001 -1.625 2.242", "Al 1.469 0.489 2.356", "Al -1.474 0.491 2.358", "Al 0.002 2.091 -2.063", "Al -2.983 0.011 0.021", "Al 0.003 -2.154 -2.066", "Al 2.994 0.009 0.022", "Ru 0.001 2.609 2.212", "Ru 2.972 -1.587 2.245", "Ru -2.973 -1.588 2.244", "Al 0.004 -0.028 -4.135", "Al -2.981 2.074 -2.064", "Al 2.988 2.073 -2.064", "Al -2.972 -2.128 -2.056", "Al 2.978 -2.128 -2.056", "Al 0.005 -4.210 -0.008", "Ru -0.001 0.525 4.415", "Ru 2.972 2.618 2.237", "Ru -2.976 2.619 2.239", "Al -1.495 -3.722 2.403", "Al 1.492 -3.721 2.404"], "at_the_reference": ["Ru -1.404 -0.006 1.986", "Ru 1.404 0.006 -1.986", "Ru 1.417 -0.007 1.994", "Ru -1.417 0.007 -1.994", "Ru 1.423 2.008 0.000", "Ru -1.423 -2.008 0.000", "Ru 1.424 -2.010 0.004", "Ru -1.424 2.010 -0.004", "Al -0.002 -2.160 -2.148", "Al 0.002 2.160 2.148", "Al 0.002 -2.168 2.150", "Al -0.002 2.168 -2.150", "Al 3.061 0.000 0.000", "Al -3.061 0.000 0.000", "Al 2.985 -2.104 -2.104", "Al -2.985 2.104 2.104", "Al 0.003 -0.001 4.217", "Al -0.003 0.001 -4.217", "Al 0.000 4.219 0.000", "Al 2.990 2.106 2.105", "Al 2.987 2.110 -2.105", "Al -2.987 -2.110 2.105", "Al -2.990 -2.106 -2.105", "Al 2.993 -2.113 2.107", "Al -2.993 2.113 -2.107"]}, "notes_on_the_results": {"doubts": ["The two farthest sites differ by 0.033 eV, or 4% of the largest energy near the fault, so the reference is that uncertain.", "r²SCAN gave the host's atoms moments of up to 0.74 μB, though it isn't a magnet. It tends to overstate metals' magnetism."]}, "run_times": ["r²SCAN relaxation of the perfect crystal, in the DFT code (2 atoms): 15 s on 8 vCPUs (AMD EPYC).", "a search of a boundary's structures on the learned potential PET-MAD (22 atoms): 35 s on 16 vCPUs (Intel Xeon).", "r²SCAN relaxation of a fault, with single points of it and of the perfect crystal, in the DFT code (22 atoms): 581 s on 16 vCPUs (AMD EPYC).", "a search of a guest's sites and forms on the learned potential PET-MAD (132 atoms): 35 s on 16 vCPUs (AMD EPYC).", "r²SCAN runs of the wide cell without a guest, in the DFT code, 2 runs (132 atoms): 318 to 456 s each on 16 vCPUs (AMD EPYC, Intel Xeon).", "r²SCAN relaxation and single point of a guest at one site, in the DFT code, 2 runs (131 atoms): 1,514 to 3,644 s each on 16 vCPUs (AMD EPYC, Intel Xeon).", "r²SCAN relaxation and single point of a guest at one site, in the DFT code, 3 runs (131 atoms): 3,101 to 3,951 s each on 32 vCPUs (AMD EPYC, Intel Xeon).", "PBEsol search for the perfect crystal's volume, in the DFT code (2 atoms): 6 s on 8 vCPUs (AMD EPYC).", "PBEsol single points on r²SCAN's structures, in the DFT code, 2 runs (131 atoms): 585 to 766 s each on 16 vCPUs (AMD EPYC, Intel Xeon).", "PBEsol single points on r²SCAN's structures, in the DFT code (131 atoms): 720 s on 32 vCPUs (Intel Xeon).", "RPBE search for the perfect crystal's volume, in the DFT code (2 atoms): 9 s on 8 vCPUs (AMD EPYC).", "RPBE single points on r²SCAN's structures, in the DFT code, 2 runs (131 atoms): 467 to 1,052 s each on 16 vCPUs (AMD EPYC, Intel Xeon).", "RPBE single points on r²SCAN's structures, in the DFT code (131 atoms): 543 s on 32 vCPUs (AMD EPYC)."]}